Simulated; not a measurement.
{"material": "Pnma YScO₃(110) on P6₃mc GaN(10-10)", "family": "junctions of semiconductors and insulators", "design": {"substrate": "GaN", "film": "YScO3", "fit": 1}, "method": "One abrupt interface between two stoichiometric slabs in vacuum, at 0 K, with the film strained to the substrate. Indices are on the axes of each space group's standard setting. Each crystal was relaxed beforehand in r²SCAN+rVV10 in VASP. The learned potential PET-MAD ranked its faces and endings, and with D3 chose the arrangement, and but for magnetic metals and some other magnets set the film's thinning and inner displacements and each slab's far face, which DFT holds as they are. r²SCAN+rVV10 in our DFT code (PAW, 480 eV, dipole correction) relaxed up to 6 Å on each side of the interface, and the same atoms of each slab alone, for up to three pairs of endings. The values are those of the pair with the highest work of separation less the cost of its two cuts, which is the potential's less what the bare slabs gain in DFT. Band edges are those of the unstrained bulk crystals in HSE06, plus any spin–orbit shift from r²SCAN in VASP, lined up by the atoms' potentials in each slab's middle, and followed to the interface along any field there.", "check_against_measurements": {"summary": "The valence offsets were compared with published measurements on 103 pairs, whatever face was measured, and the conduction offsets on 40, many of them derived from measured gaps. They were 0.91 and 0.93 eV off (root mean square). Half of the valence offsets were within 0.38 eV, but 19 missed by over 1 eV, and the worst by 3.9 eV. Sorted afterwards, those with a face that is said to be made neutral by a partly filled plane, or with a warning of a field, did no better than predicting no change, and those with a gap of over 6 eV were about 1.2 eV off. The work and the dipole are unchecked. About a fifth of the library was added after this comparison: most of its magnets, ordered alloys and semimetals, every crystal of over 24 atoms, and those with Pr, Nd or a noble gas.", "properties": {"valence offset": {"bar": "missed, with a mean error in a change of 0.92 eV, against a bar of 0.35 and 1.76 for predicting no change", "least_change_taken_as_resolved": "0.95 eV"}, "conduction offset": {"bar": "missed, with a mean error in a change of 0.70 eV, against a bar of 0.35 and 1.42 for predicting no change", "least_change_taken_as_resolved": "0.95 eV"}}}, "warnings": ["Nothing tests how far the two crystals would react in time, or whether this interface could be grown. Other faces, endings or oxygen contents can give very different values."], "caution": "Some of these results are doubtful; see the notes after them.", "substrate": {"formula": "GaN", "space_group": "P6_3mc", "lattice_lengths_A": [3.182, 3.182, 5.183], "face": "(10-10)", "cells_in_the_ending": 1, "outer_planes_before_relaxing": "GaN, GaN at 0.9 Å, GaN at 2.8 Å", "on_the_relaxed_bare_face": "each element's outermost atom lies at a depth of 0.0 Å for N and 0.2 Å for Ga", "hse06_gap_eV": 3.2, "r2scan_rvv10_gap_without_spin_orbit_coupling_eV": 2.32, "spin_orbit_coupling_included": true, "bare_ionisation_energy_eV": 6.54, "bare_electron_affinity_eV": 3.34}, "film": {"formula": "YScO3", "space_group": "Pnma", "lattice_lengths_A": [5.715, 7.888, 5.417], "face": "(110)", "cells_in_the_ending": 1, "outer_planes_before_relaxing": "O₂, YO at 0.7 Å, Sc₂ at 1.4 Å, YO at 2.1 Å (the cut goes through a plane of YO₃, and leaves it partly filled, with O₂)", "on_the_relaxed_bare_face": "each element's outermost atom lies at a depth of 0.0 Å for O, 0.5 Å for Y and 1.2 Å for Sc", "note": "The lattice lengths are the unstrained crystal's, and the bare levels the strained film's.", "hse06_gap_eV": 6.3, "r2scan_rvv10_gap_without_spin_orbit_coupling_eV": 5.03, "spin_orbit_coupling_included": true, "bare_ionisation_energy_eV": 7.43, "bare_electron_affinity_eV": 1.13}, "fit": "1 cell of YScO₃(110) on 3 of GaN(10-10), with [001] along [0001], in 49.5 Å² and 164 atoms; the film is strained by −2.0% and −4.3% in the plane and +2.3% along its normal", "values": {"valence_offset_eV": -1.2, "conduction_offset_eV": 1.9, "work_of_separation_J_per_m2": 2.0, "shortest_distance_across_A": 1.89, "interface_dipole_eV": -0.31, "alignment": "straddling (type I), with the lower conduction edge in GaN and the higher valence edge in GaN"}, "standard_errors": {}, "definitions": {"valence_offset_eV": "The film's valence edge less the substrate's.", "conduction_offset_eV": "The film's conduction edge less the substrate's.", "work_of_separation_J_per_m2": "The energy to part the interface into two relaxed slabs, with the film still strained.", "shortest_distance_across_A": "The shortest distance between an atom of the substrate and one of the film.", "interface_dipole_eV": "How far joining raises the film's levels against the substrate's, from where a common vacuum level puts them."}, "search": ["the learned potential PET-MAD, with D3's dispersion, relaxed 32 placings of 2 pairs of endings, and has a work of separation of 2.07 J/m² for this one", "GaN ends, before relaxing and in one cell of its face, in GaN, GaN at 0.9 Å, GaN at 2.8 Å", "YScO₃ ends, before relaxing and in one cell of its face, in O₂, YO at 0.7 Å, Sc₂ at 1.4 Å, YO at 2.1 Å (the cut goes through a plane of YO₃, and leaves it partly filled, with O₂)"], "other_endings": ["in the same DFT with YScO₃ ending in Y, O₂ at 0.5 Å, O at 0.9 Å, Sc₂ at 1.5 Å (the cut goes through a plane of YO₃, and leaves it partly filled, with O₂), which ranks 0.37 J/m² behind: valence offset −0.69 eV, conduction offset +2.41 eV, dipole −1.58 eV and work of separation 1.49 J/m², with a bare ionisation energy of 5.65 eV for YScO₃ and O–Ga nearest across (its joined cell's furthest atom, of Sc, moved 1.07 Å)"], "bonding": "shortest distance across 1.89 Å (O–Ga, the film's atom first); contacts within 1.17 times their covalent radii and 0.7 Å of both atoms' shortest: O–Ga 6.1 per nm² at 1.89–1.92 Å, Sc–N 2.0 per nm² at 2.15 Å, Y–N 4.0 per nm² at 2.27–2.85 Å, Y–Ga 2.0 per nm² at 2.85 Å", "structure": {"cell_A": [[0.0, 5.183, 0.0], [-9.547, 0.0, 0.0], [0.0, 0.0, 51.2]], "symbols": "Ga N Ga N Ga N Ga N Ga N Ga N Ga N Ga N Ga N Ga N Ga N Ga N Ga N Ga N Ga N Ga N Ga N Ga N Ga N Ga N Ga N Ga N Ga N Ga N Ga N Ga N Ga N Ga N Ga N Ga N Ga N Ga N Ga N Ga N Ga N Ga N Ga N Ga N Ga N Ga N Ga N Ga N O O Y O Sc Sc O Y O O O O Y O Sc Sc O Y O O O O Y O Sc Sc O Y O O O O Y O Sc Sc O Y O O O O Y O Sc Sc O Y O O O O Y O Sc Sc O Y O O O O Y O Sc Sc O Y O O O O Y O Sc Sc O Y O O", "substrate_atoms": 84, "positions_from_the_learned_potential_A": [[-3.18, 5.01, 6.95], [-3.18, 3.22, 6.69], [-4.77, 2.61, 7.49], [-4.77, 0.66, 7.56], [-4.77, 5.16, 9.46], [-4.77, 3.22, 9.41], [-6.36, 2.61, 10.32], [-6.37, 0.65, 10.33], [-3.18, 5.18, 12.17], [-3.18, 3.23, 12.17], [-4.77, 2.59, 13.09], [-4.77, 0.64, 13.09], [-4.77, 5.18, 14.92], [-4.77, 3.23, 14.92], [-6.36, 2.59, 15.84], [-6.36, 0.64, 15.84], [-3.18, 5.18, 17.68], [-3.18, 3.23, 17.68], [-4.77, 2.59, 18.6], [-4.77, 0.64, 18.6], [-4.74, 5.18, 20.44], [-4.76, 3.23, 20.44], [-6.36, 2.57, 21.31], [-6.35, 0.62, 21.31], [-3.14, 0.03, 23.37], [-3.23, 3.24, 23.29], [-4.84, 2.53, 24.14], [-4.84, 0.6, 24.16], [-0.0, 5.01, 6.95], [-9.55, 3.22, 6.69], [-1.59, 2.61, 7.49], [-1.59, 0.66, 7.56], [-1.59, 5.16, 9.46], [-1.59, 3.22, 9.41], [-3.18, 2.61, 10.32], [-3.18, 0.65, 10.33], [-0.0, 5.18, 12.17], [-0.0, 3.23, 12.17], [-1.59, 2.59, 13.09], [-1.59, 0.64, 13.09], [-1.59, 5.18, 14.92], [-1.59, 3.23, 14.92], [-3.18, 2.59, 15.84], [-3.18, 0.64, 15.84], [-0.0, 5.18, 17.68], [-0.0, 3.23, 17.68], [-1.59, 2.59, 18.6], [-1.59, 0.64, 18.6], [-1.63, 0.01, 20.43], [-1.62, 3.24, 20.45], [-3.19, 2.6, 21.41], [-3.17, 0.63, 21.45], [-0.05, 0.04, 23.04], [-9.55, 3.26, 23.16], [-1.59, 2.61, 24.08], [-1.47, 0.7, 24.21], [-6.37, 5.01, 6.95], [-6.36, 3.22, 6.69], [-7.95, 2.61, 7.49], [-7.96, 0.66, 7.56], [-7.96, 5.16, 9.46], [-7.96, 3.22, 9.41], [-9.55, 2.61, 10.32], [-0.0, 0.65, 10.33], [-6.36, 5.18, 12.17], [-6.36, 3.23, 12.17], [-7.96, 2.59, 13.09], [-7.96, 0.64, 13.09], [-7.96, 5.18, 14.92], [-7.96, 3.23, 14.92], [-9.55, 2.59, 15.84], [-9.55, 0.64, 15.84], [-6.36, 5.18, 17.68], [-6.36, 3.23, 17.68], [-7.96, 2.59, 18.6], [-7.96, 0.64, 18.6], [-7.94, 5.18, 20.41], [-7.95, 3.23, 20.42], [-0.01, 2.61, 21.31], [-0.01, 0.66, 21.26], [-6.35, 5.12, 23.11], [-6.38, 3.17, 23.14], [-7.95, 2.42, 23.95], [-7.95, 0.52, 23.97], [-9.45, 3.96, 44.51], [-7.72, 1.33, 43.99], [-0.27, 1.98, 43.99], [-2.27, 0.79, 43.86], [-3.38, 2.17, 43.06], [-8.21, 4.72, 43.26], [-4.86, 3.46, 42.78], [-6.54, 2.06, 42.27], [-1.67, 2.85, 42.29], [-0.01, 0.51, 42.04], [-8.42, 3.11, 41.88], [-6.77, 0.03, 41.72], [-2.01, 4.93, 41.82], [-4.0, 1.04, 41.55], [-5.04, 4.52, 40.94], [-0.3, 2.12, 40.8], [-6.07, 2.94, 40.21], [-7.99, 4.52, 39.98], [-3.27, 3.93, 40.04], [-1.75, 1.07, 39.76], [-0.46, 3.68, 39.54], [-8.45, 1.39, 39.42], [-3.78, 1.89, 39.36], [-5.63, 0.36, 39.12], [-6.7, 2.03, 38.5], [-1.93, 4.62, 38.5], [-7.76, 3.67, 37.9], [-0.12, 2.14, 37.64], [-4.96, 2.68, 37.57], [-3.36, 0.4, 37.36], [-2.13, 2.98, 37.27], [-0.55, 0.09, 37.05], [-5.38, 4.74, 36.98], [-7.3, 1.09, 36.73], [-8.35, 4.62, 36.13], [-3.57, 2.03, 36.13], [-9.39, 2.97, 35.53], [-1.77, 4.49, 35.27], [-6.59, 3.96, 35.21], [-5.01, 1.07, 34.99], [-3.78, 3.65, 34.9], [-2.19, 1.37, 34.69], [-7.03, 1.91, 34.62], [-8.93, 0.38, 34.36], [-0.44, 2.03, 33.76], [-5.22, 4.62, 33.76], [-1.5, 3.67, 33.17], [-3.4, 2.14, 32.9], [-8.24, 2.68, 32.84], [-6.65, 0.4, 32.62], [-5.42, 2.98, 32.53], [-3.84, 0.09, 32.32], [-8.66, 4.74, 32.25], [-1.04, 1.09, 31.99], [-2.09, 4.62, 31.39], [-6.86, 2.03, 31.39], [-3.1, 2.91, 30.81], [-5.02, 4.48, 30.5], [-0.33, 4.04, 30.48], [-8.34, 0.99, 30.41], [-7.03, 3.7, 30.14], [-5.58, 1.33, 29.8], [-0.73, 1.98, 30.02], [-2.69, 0.28, 29.63], [-3.75, 1.91, 29.05], [-8.44, 4.69, 29.06], [-4.68, 3.61, 28.45], [-6.55, 2.44, 27.81], [-1.96, 2.58, 28.24], [-0.45, 0.25, 27.65], [-8.73, 2.8, 28.29], [-7.18, 0.09, 27.24], [-2.6, 4.54, 27.57], [-4.16, 0.88, 27.23], [-5.44, 5.11, 26.11], [-0.47, 2.16, 26.95], [-5.33, 3.16, 25.86], [-8.94, 4.74, 25.77], [-1.4, 3.49, 25.78], [-8.24, 2.67, 25.81]], "relaxed_positions_A": [[-3.18, 5.01, 6.95], [-3.18, 3.22, 6.69], [-4.77, 2.61, 7.49], [-4.77, 0.66, 7.56], [-4.77, 5.16, 9.46], [-4.77, 3.22, 9.41], [-6.36, 2.61, 10.32], [-6.37, 0.65, 10.33], [-3.18, 5.18, 12.17], [-3.18, 3.23, 12.17], [-4.77, 2.59, 13.09], [-4.77, 0.64, 13.09], [-4.77, 5.18, 14.92], [-4.77, 3.23, 14.92], [-6.36, 2.59, 15.84], [-6.36, 0.64, 15.84], [-3.18, 5.18, 17.68], [-3.18, 3.23, 17.68], [-4.77, 2.59, 18.6], [-4.77, 0.64, 18.6], [-4.74, 5.18, 20.45], [-4.76, 3.22, 20.44], [-6.36, 2.56, 21.32], [-6.35, 0.62, 21.31], [-3.14, 0.03, 23.37], [-3.23, 3.24, 23.29], [-4.84, 2.53, 24.16], [-4.83, 0.6, 24.16], [-0.0, 5.01, 6.95], [-9.55, 3.22, 6.69], [-1.59, 2.61, 7.49], [-1.59, 0.66, 7.56], [-1.59, 5.16, 9.46], [-1.59, 3.22, 9.41], [-3.18, 2.61, 10.32], [-3.18, 0.65, 10.33], [0.0, 5.18, 12.17], [0.0, 3.23, 12.17], [-1.59, 2.59, 13.09], [-1.59, 0.64, 13.09], [-1.59, 5.18, 14.92], [-1.59, 3.23, 14.92], [-3.18, 2.59, 15.84], [-3.18, 0.64, 15.84], [0.0, 5.18, 17.68], [0.0, 3.23, 17.68], [-1.59, 2.59, 18.6], [-1.59, 0.64, 18.6], [-1.63, 0.01, 20.43], [-1.62, 3.24, 20.45], [-3.2, 2.59, 21.42], [-3.17, 0.63, 21.44], [-0.05, 0.03, 23.05], [-9.55, 3.25, 23.16], [-1.59, 2.61, 24.08], [-1.47, 0.7, 24.21], [-6.37, 5.01, 6.95], [-6.36, 3.22, 6.69], [-7.95, 2.61, 7.49], [-7.96, 0.66, 7.56], [-7.96, 5.16, 9.46], [-7.96, 3.22, 9.41], [-9.55, 2.61, 10.32], [-0.0, 0.65, 10.33], [-6.36, 5.18, 12.17], [-6.36, 3.23, 12.17], [-7.96, 2.59, 13.09], [-7.96, 0.64, 13.09], [-7.96, 5.18, 14.92], [-7.96, 3.23, 14.92], [-9.55, 2.59, 15.84], [-9.55, 0.64, 15.84], [-6.36, 5.18, 17.68], [-6.36, 3.23, 17.68], [-7.96, 2.59, 18.6], [-7.96, 0.64, 18.6], [-7.94, 5.17, 20.41], [-7.95, 3.23, 20.42], [-0.01, 2.61, 21.32], [-0.01, 0.66, 21.26], [-6.34, 5.11, 23.12], [-6.38, 3.17, 23.15], [-7.95, 2.41, 23.96], [-7.95, 0.52, 23.98], [-9.44, 3.97, 44.53], [-7.71, 1.34, 44.01], [-0.26, 1.99, 44.0], [-2.26, 0.8, 43.87], [-3.36, 2.17, 43.08], [-8.2, 4.72, 43.27], [-4.85, 3.46, 42.8], [-6.53, 2.07, 42.29], [-1.66, 2.85, 42.31], [0.0, 0.52, 42.06], [-8.41, 3.12, 41.9], [-6.76, 0.03, 41.74], [-2.0, 4.94, 41.84], [-3.99, 1.05, 41.57], [-5.02, 4.53, 40.96], [-0.28, 2.13, 40.81], [-6.06, 2.94, 40.22], [-7.98, 4.53, 40.0], [-3.25, 3.93, 40.06], [-1.74, 1.08, 39.78], [-0.45, 3.68, 39.55], [-8.44, 1.4, 39.43], [-3.77, 1.89, 39.38], [-5.62, 0.37, 39.13], [-6.69, 2.03, 38.51], [-1.92, 4.62, 38.51], [-7.75, 3.68, 37.92], [-0.11, 2.15, 37.66], [-4.95, 2.69, 37.59], [-3.35, 0.4, 37.37], [-2.12, 2.99, 37.28], [-0.54, 0.1, 37.07], [-5.37, 4.75, 37.0], [-7.29, 1.09, 36.75], [-8.34, 4.62, 36.15], [-3.56, 2.03, 36.15], [-9.38, 2.97, 35.55], [-1.76, 4.5, 35.29], [-6.58, 3.97, 35.23], [-5.0, 1.07, 35.01], [-3.77, 3.66, 34.92], [-2.18, 1.38, 34.7], [-7.02, 1.91, 34.63], [-8.92, 0.39, 34.37], [-0.43, 2.03, 33.78], [-5.2, 4.62, 33.78], [-1.49, 3.68, 33.18], [-3.39, 2.15, 32.92], [-8.23, 2.69, 32.85], [-6.64, 0.4, 32.64], [-5.41, 2.99, 32.55], [-3.83, 0.1, 32.33], [-8.65, 4.75, 32.26], [-1.03, 1.09, 32.01], [-2.07, 4.62, 31.41], [-6.85, 2.03, 31.41], [-3.09, 2.91, 30.82], [-5.0, 4.49, 30.51], [-0.32, 4.04, 30.49], [-8.33, 1.0, 30.42], [-7.01, 3.7, 30.13], [-5.57, 1.34, 29.81], [-0.72, 1.99, 30.03], [-2.69, 0.27, 29.64], [-3.74, 1.91, 29.06], [-8.43, 4.69, 29.06], [-4.66, 3.61, 28.46], [-6.53, 2.43, 27.87], [-1.95, 2.58, 28.26], [-0.45, 0.24, 27.65], [-8.74, 2.8, 28.31], [-7.18, 0.09, 27.26], [-2.6, 4.54, 27.57], [-4.18, 0.88, 27.25], [-5.46, 5.11, 26.11], [-0.47, 2.16, 26.96], [-5.32, 3.17, 25.87], [-8.94, 4.73, 25.78], [-1.41, 3.48, 25.79], [-8.25, 2.67, 25.82]], "largest_force_eV_per_A": 0.016}, "notes_on_the_results": {"warnings": ["In the slab of YScO₃, the elements' potentials have shifted from the bulk's by amounts that differ by 0.34 eV, and their mean places its edges.", "YScO₃'s bare levels, and so the dipole, are those of its partly filled plane, and may be far from a real surface's. So may the line-up, where the crystals hardly bond.", "The joined cell has rearranged, moving an atom of O in YScO₃ by 1.5 Å, and another search could end elsewhere."]}, "run_times": ["structure search with the learned potential PET-MAD and D3 (164 atoms): 380 s on 16 vCPUs (AMD EPYC).", "r²SCAN+rVV10 potentials and edges of a bulk crystal in our DFT code, 2 runs (4 to 20 atoms): 6 to 13 s each on 16 vCPUs (AMD EPYC, Intel Xeon).", "HSE06 band edges of a bulk crystal in our DFT code (4 atoms): 9 s on 16 vCPUs (Intel Xeon).", "HSE06 band edges of a bulk crystal in our DFT code (20 atoms): 14 s on 60 vCPUs (AMD EPYC).", "r²SCAN+rVV10 relaxation of a slab in our DFT code, 5 runs (80 to 164 atoms): 54 to 349 s each on 16 vCPUs (AMD EPYC, Intel Xeon).", "r²SCAN+rVV10 single point of a slab in our DFT code, 5 runs (80 to 164 atoms): 26 to 100 s each on 16 vCPUs (AMD EPYC, Intel Xeon)."]}